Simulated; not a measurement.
{"material": "P4₂/nmc ZrO₂(101) on R3m MoS₂(0001)", "family": "junctions of semiconductors and insulators", "design": {"substrate": "MoS2 R3m", "film": "ZrO2 P4_2/nmc", "fit": 1}, "method": "One abrupt interface between two stoichiometric slabs in vacuum, at 0 K, with the film strained to the substrate. Indices are on the axes of each space group's standard setting. Each crystal was relaxed beforehand in r²SCAN+rVV10 in VASP. The learned potential PET-MAD ranked its faces and endings, and with D3 chose the arrangement, and but for magnetic metals and some other magnets set the film's thinning and inner displacements and each slab's far face, which DFT holds as they are. r²SCAN+rVV10 in our DFT code (PAW, 480 eV, dipole correction) relaxed up to 6 Å on each side of the interface, and the same atoms of each slab alone, for up to three pairs of endings. The values are those of the pair with the highest work of separation less the cost of its two cuts, which is the potential's less what the bare slabs gain in DFT. Band edges are those of the unstrained bulk crystals in HSE06, plus any spin–orbit shift from r²SCAN in VASP, lined up by the atoms' potentials in each slab's middle, and followed to the interface along any field there.", "check_against_measurements": {"summary": "The valence offsets were compared with published measurements on 103 pairs, whatever face was measured, and the conduction offsets on 40, many of them derived from measured gaps. They were 0.91 and 0.93 eV off (root mean square). Half of the valence offsets were within 0.38 eV, but 19 missed by over 1 eV, and the worst by 3.9 eV. Sorted afterwards, those with a face that is said to be made neutral by a partly filled plane, or with a warning of a field, did no better than predicting no change, and those with a gap of over 6 eV were about 1.2 eV off. The work and the dipole are unchecked. About a fifth of the library was added after this comparison: most of its magnets, ordered alloys and semimetals, every crystal of over 24 atoms, and those with Pr, Nd or a noble gas.", "properties": {"valence offset": {"bar": "missed, with a mean error in a change of 0.92 eV, against a bar of 0.35 and 1.76 for predicting no change", "least_change_taken_as_resolved": "0.95 eV"}, "conduction offset": {"bar": "missed, with a mean error in a change of 0.70 eV, against a bar of 0.35 and 1.42 for predicting no change", "least_change_taken_as_resolved": "0.95 eV"}}}, "known_limit": "Our DFT code often warns that a k-mesh, which is shifted off Γ, lacks the crystal's symmetry. For 107 bulk crystals with that warning, the HSE06 gaps were within 0.1 eV of VASP's. Its effect on the slabs is untested.", "warnings": ["Nothing tests how far the two crystals would react in time, or whether this interface could be grown. Other faces, endings or oxygen contents can give very different values."], "substrate": {"formula": "MoS2", "space_group": "R3m", "lattice_lengths_A": [3.178, 3.178, 18.608], "face": "(0001)", "cells_in_the_ending": 1, "outer_planes_before_relaxing": "S, Mo at 1.6 Å", "on_the_relaxed_bare_face": "each element's outermost atom lies at a depth of 0.0 Å for S and 1.6 Å for Mo", "hse06_gap_eV": 1.41, "r2scan_rvv10_gap_without_spin_orbit_coupling_eV": 1.02, "spin_orbit_coupling_included": true, "bare_ionisation_energy_eV": 5.74, "bare_electron_affinity_eV": 4.33}, "film": {"formula": "ZrO2", "space_group": "P4_2/nmc", "lattice_lengths_A": [3.596, 3.596, 5.201], "face": "(101)", "cells_in_the_ending": 1, "outer_planes_before_relaxing": "O₂, Zr₂ at 0.9 Å, O₂ at 1.6 Å, O₂ at 3.1 Å", "on_the_relaxed_bare_face": "each element's outermost atom lies at a depth of 0.0 Å for O and 0.9 Å for Zr", "note": "The lattice lengths are the unstrained crystal's, and the bare levels the strained film's.", "hse06_gap_eV": 5.69, "r2scan_rvv10_gap_without_spin_orbit_coupling_eV": 4.58, "spin_orbit_coupling_included": true, "bare_ionisation_energy_eV": 8.18, "bare_electron_affinity_eV": 2.48}, "fit": "3 cells of ZrO₂(101) on 8 of MoS₂(0001), with [10-1] along [1-210], in 70.0 Å² and 222 atoms; the film is strained by +2.0% and +0.5% in the plane and −1.1% along its normal", "values": {"valence_offset_eV": -2.44, "conduction_offset_eV": 1.84, "work_of_separation_J_per_m2": 0.36, "shortest_distance_across_A": 2.92, "interface_dipole_eV": -0.0, "alignment": "straddling (type I), with the lower conduction edge in MoS₂ and the higher valence edge in MoS₂"}, "standard_errors": {}, "definitions": {"valence_offset_eV": "The film's valence edge less the substrate's.", "conduction_offset_eV": "The film's conduction edge less the substrate's.", "work_of_separation_J_per_m2": "The energy to part the interface into two relaxed slabs, with the film still strained.", "shortest_distance_across_A": "The shortest distance between an atom of the substrate and one of the film.", "interface_dipole_eV": "How far joining raises the film's levels against the substrate's, from where a common vacuum level puts them."}, "search": ["the learned potential PET-MAD, with D3's dispersion, relaxed 32 placings, and has a work of separation of 0.44 J/m² for this one", "MoS₂ ends, before relaxing and in one cell of its face, in S, Mo at 1.6 Å", "ZrO₂ ends, before relaxing and in one cell of its face, in O₂, Zr₂ at 0.9 Å, O₂ at 1.6 Å, O₂ at 3.1 Å"], "other_endings": [], "bonding": "shortest distance across 2.92 Å (O–S, the film's atom first); contacts within 1.17 times their covalent radii and 0.7 Å of both atoms' shortest: none", "structure": {"cell_A": [[6.355, 0.0, 0.0], [0.0, 11.007, 0.0], [0.0, 0.0, 57.6]], "symbols": "S Mo S S Mo S S Mo S S Mo S S Mo S S Mo S S Mo S S Mo S S Mo S S Mo S S Mo S S Mo S S Mo S S Mo S S Mo S S Mo S S Mo S S Mo S S Mo S S Mo S S Mo S S Mo S S Mo S S Mo S S Mo S S Mo S S Mo S S Mo S S Mo S S Mo S S Mo S S Mo S O O Zr Zr O O O O Zr Zr O O O O Zr Zr O O O O Zr Zr O O O O Zr Zr O O O O Zr Zr O O O O Zr Zr O O O O Zr Zr O O O O Zr Zr O O O O Zr Zr O O O O Zr Zr O O O O Zr Zr O O O O Zr Zr O O O O Zr Zr O O O O Zr Zr O O O O Zr Zr O O O O Zr Zr O O O O Zr Zr O O O O Zr Zr O O O O Zr Zr O O O O Zr Zr O O", "substrate_atoms": 96, "positions_from_the_learned_potential_A": [[1.59, 0.93, 7.05], [1.59, 2.76, 8.61], [1.59, 0.93, 10.16], [-0.0, 0.0, 13.2], [6.36, 1.83, 14.75], [0.0, 0.0, 16.3], [-0.0, 1.83, 19.4], [1.59, 0.92, 20.95], [0.0, 1.83, 22.51], [1.6, 0.89, 25.52], [1.6, 2.73, 27.07], [1.6, 0.91, 28.63], [4.76, 0.93, 7.05], [4.76, 2.76, 8.61], [4.76, 0.93, 10.16], [3.18, 0.0, 13.2], [3.18, 1.83, 14.75], [3.18, 0.0, 16.3], [3.18, 1.83, 19.4], [4.77, 0.92, 20.95], [3.18, 1.83, 22.51], [4.77, 0.89, 25.53], [4.77, 2.73, 27.07], [4.76, 0.9, 28.64], [3.18, 3.68, 7.05], [3.18, 5.51, 8.61], [3.18, 3.68, 10.16], [1.59, 2.75, 13.2], [1.59, 4.59, 14.75], [1.59, 2.75, 16.3], [1.59, 4.59, 19.4], [3.18, 3.67, 20.95], [1.59, 4.59, 22.51], [3.19, 3.65, 25.51], [3.18, 5.5, 27.06], [3.2, 3.68, 28.61], [1.59, 6.43, 7.05], [1.59, 8.26, 8.61], [1.59, 6.43, 10.16], [-0.0, 5.5, 13.2], [6.36, 7.34, 14.75], [0.0, 5.5, 16.3], [-0.0, 7.34, 19.4], [1.59, 6.42, 20.95], [0.0, 7.34, 22.51], [1.59, 6.41, 25.51], [1.6, 8.23, 27.07], [1.57, 6.39, 28.61], [6.35, 3.68, 7.05], [6.35, 5.51, 8.61], [6.35, 3.68, 10.16], [4.77, 2.75, 13.2], [4.77, 4.59, 14.75], [4.77, 2.75, 16.3], [4.77, 4.59, 19.4], [6.36, 3.67, 20.95], [4.77, 4.59, 22.51], [0.01, 3.64, 25.51], [6.35, 5.48, 27.06], [0.01, 3.64, 28.61], [4.76, 6.43, 7.05], [4.76, 8.26, 8.61], [4.76, 6.43, 10.16], [3.18, 5.5, 13.2], [3.18, 7.34, 14.75], [3.18, 5.5, 16.3], [3.18, 7.34, 19.4], [4.77, 6.42, 20.95], [3.18, 7.34, 22.51], [4.77, 6.41, 25.51], [4.78, 8.23, 27.07], [4.77, 6.4, 28.63], [3.18, 9.18, 7.05], [3.18, 0.01, 8.61], [3.18, 9.18, 10.16], [1.59, 8.26, 13.2], [1.59, 10.09, 14.75], [1.59, 8.26, 16.3], [1.59, 10.09, 19.4], [3.18, 9.17, 20.95], [1.59, 10.09, 22.51], [3.19, 9.15, 25.52], [3.18, 10.98, 27.09], [3.2, 9.13, 28.62], [6.35, 9.18, 7.05], [6.35, 0.01, 8.61], [6.35, 9.18, 10.16], [4.77, 8.26, 13.2], [4.77, 10.09, 14.75], [4.77, 8.26, 16.3], [4.77, 10.09, 19.4], [6.36, 9.17, 20.95], [4.77, 10.09, 22.51], [0.01, 9.17, 25.53], [0.01, 11.0, 27.09], [0.02, 9.17, 28.63], [2.62, 0.4, 50.55], [5.41, 9.88, 50.24], [1.32, 10.05, 49.55], [4.44, 0.68, 49.69], [0.52, 0.79, 49.0], [3.17, 9.67, 48.73], [4.67, 0.54, 47.64], [1.03, 9.95, 47.31], [3.35, 9.92, 46.7], [0.17, 0.8, 46.77], [2.51, 0.72, 46.16], [5.22, 9.77, 45.85], [0.34, 0.68, 44.7], [3.05, 9.86, 44.39], [5.4, 9.85, 43.8], [2.22, 0.68, 43.83], [4.55, 0.68, 43.24], [0.92, 9.86, 42.93], [2.39, 0.68, 41.77], [5.11, 9.86, 41.47], [1.1, 9.85, 40.87], [4.27, 0.68, 40.91], [0.25, 0.68, 40.32], [2.97, 9.86, 40.01], [4.45, 0.68, 38.85], [0.81, 9.86, 38.54], [3.15, 9.85, 37.94], [6.33, 0.68, 37.98], [2.31, 0.68, 37.39], [5.03, 9.86, 37.08], [0.12, 0.75, 35.92], [2.85, 9.81, 35.62], [5.18, 9.76, 35.0], [2.01, 0.62, 35.1], [4.33, 0.6, 34.45], [0.68, 9.96, 34.15], [2.16, 0.85, 33.1], [4.82, 9.78, 32.7], [0.87, 9.86, 32.1], [3.98, 0.55, 32.18], [6.31, 0.68, 31.56], [2.65, 10.25, 31.21], [2.62, 4.07, 50.55], [5.41, 2.54, 50.24], [1.32, 2.71, 49.55], [4.44, 4.35, 49.69], [0.52, 4.46, 49.0], [3.17, 2.33, 48.73], [4.67, 4.21, 47.64], [1.03, 2.61, 47.31], [3.35, 2.58, 46.7], [0.17, 4.46, 46.77], [2.51, 4.39, 46.16], [5.22, 2.43, 45.85], [0.34, 4.35, 44.7], [3.05, 2.52, 44.39], [5.4, 2.51, 43.8], [2.22, 4.35, 43.83], [4.55, 4.35, 43.24], [0.92, 2.52, 42.93], [2.39, 4.35, 41.77], [5.11, 2.52, 41.47], [1.1, 2.51, 40.87], [4.27, 4.35, 40.91], [0.25, 4.35, 40.32], [2.97, 2.52, 40.01], [4.45, 4.35, 38.85], [0.81, 2.52, 38.54], [3.15, 2.51, 37.94], [6.33, 4.35, 37.98], [2.31, 4.35, 37.39], [5.03, 2.52, 37.08], [0.15, 4.46, 35.93], [2.85, 2.47, 35.63], [5.19, 2.4, 35.01], [2.02, 4.29, 35.09], [4.34, 4.26, 34.48], [0.7, 2.66, 34.17], [2.2, 4.48, 33.05], [4.87, 2.43, 32.79], [0.92, 2.49, 32.13], [4.06, 4.17, 32.25], [6.34, 4.34, 31.58], [2.79, 2.65, 31.31], [2.62, 7.74, 50.55], [5.41, 6.21, 50.24], [1.32, 6.38, 49.55], [4.44, 8.02, 49.69], [0.52, 8.13, 49.0], [3.17, 6.0, 48.73], [4.67, 7.88, 47.64], [1.03, 6.28, 47.31], [3.35, 6.25, 46.7], [0.17, 8.13, 46.77], [2.51, 8.06, 46.16], [5.22, 6.1, 45.85], [0.34, 8.02, 44.7], [3.05, 6.19, 44.39], [5.4, 6.18, 43.8], [2.22, 8.02, 43.83], [4.55, 8.02, 43.24], [0.92, 6.19, 42.93], [2.39, 8.02, 41.77], [5.11, 6.19, 41.47], [1.1, 6.18, 40.87], [4.27, 8.02, 40.91], [0.25, 8.02, 40.32], [2.97, 6.19, 40.01], [4.45, 8.02, 38.85], [0.81, 6.19, 38.54], [3.15, 6.18, 37.94], [6.33, 8.02, 37.98], [2.31, 8.02, 37.39], [5.03, 6.19, 37.08], [0.14, 8.07, 35.92], [2.87, 6.16, 35.62], [5.22, 6.09, 35.02], [2.01, 7.96, 35.05], [4.35, 7.94, 34.44], [0.74, 6.31, 34.13], [2.21, 8.22, 33.02], [4.88, 6.07, 32.82], [0.95, 6.16, 32.1], [4.1, 7.81, 32.23], [6.31, 7.95, 31.57], [2.82, 6.39, 31.29]], "relaxed_positions_A": [[1.59, 0.93, 7.05], [1.59, 2.76, 8.61], [1.59, 0.93, 10.16], [0.0, 0.0, 13.2], [6.36, 1.83, 14.75], [0.0, 0.0, 16.3], [0.0, 1.83, 19.4], [1.59, 0.92, 20.95], [0.0, 1.83, 22.51], [1.59, 0.91, 25.58], [1.6, 2.74, 27.13], [1.59, 0.92, 28.69], [4.76, 0.93, 7.05], [4.76, 2.76, 8.61], [4.76, 0.93, 10.16], [3.18, 0.0, 13.2], [3.18, 1.83, 14.75], [3.18, 0.0, 16.3], [3.18, 1.83, 19.4], [4.77, 0.92, 20.95], [3.18, 1.83, 22.51], [4.76, 0.91, 25.59], [4.77, 2.75, 27.13], [4.76, 0.91, 28.7], [3.18, 3.68, 7.05], [3.18, 5.51, 8.61], [3.18, 3.68, 10.16], [1.59, 2.75, 13.2], [1.59, 4.59, 14.75], [1.59, 2.75, 16.3], [1.59, 4.59, 19.4], [3.18, 3.67, 20.95], [1.59, 4.59, 22.51], [3.18, 3.66, 25.57], [3.18, 5.5, 27.12], [3.19, 3.69, 28.67], [1.59, 6.43, 7.05], [1.59, 8.26, 8.61], [1.59, 6.43, 10.16], [0.0, 5.5, 13.2], [6.36, 7.34, 14.75], [0.0, 5.5, 16.3], [0.0, 7.34, 19.4], [1.59, 6.42, 20.95], [0.0, 7.34, 22.51], [1.59, 6.42, 25.57], [1.59, 8.25, 27.13], [1.57, 6.41, 28.68], [6.35, 3.68, 7.05], [6.35, 5.51, 8.61], [6.35, 3.68, 10.16], [4.77, 2.75, 13.2], [4.77, 4.59, 14.75], [4.77, 2.75, 16.3], [4.77, 4.59, 19.4], [6.36, 3.67, 20.95], [4.77, 4.59, 22.51], [0.0, 3.65, 25.57], [6.35, 5.49, 27.12], [0.01, 3.65, 28.67], [4.76, 6.43, 7.05], [4.76, 8.26, 8.61], [4.76, 6.43, 10.16], [3.18, 5.5, 13.2], [3.18, 7.34, 14.75], [3.18, 5.5, 16.3], [3.18, 7.34, 19.4], [4.77, 6.42, 20.95], [3.18, 7.34, 22.51], [4.77, 6.42, 25.57], [4.78, 8.25, 27.13], [4.77, 6.41, 28.68], [3.18, 9.18, 7.05], [3.18, 0.01, 8.61], [3.18, 9.18, 10.16], [1.59, 8.26, 13.2], [1.59, 10.09, 14.75], [1.59, 8.26, 16.3], [1.59, 10.09, 19.4], [3.18, 9.17, 20.95], [1.59, 10.09, 22.51], [3.18, 9.16, 25.58], [3.18, 11.0, 27.14], [3.19, 9.14, 28.68], [6.35, 9.18, 7.05], [6.35, 0.01, 8.61], [6.35, 9.18, 10.16], [4.77, 8.26, 13.2], [4.77, 10.09, 14.75], [4.77, 8.26, 16.3], [4.77, 10.09, 19.4], [6.36, 9.17, 20.95], [4.77, 10.09, 22.51], [0.01, 9.18, 25.58], [0.01, 11.01, 27.14], [0.01, 9.18, 28.69], [2.6, 0.4, 50.67], [5.39, 9.89, 50.36], [1.31, 10.06, 49.67], [4.42, 0.69, 49.8], [0.51, 0.8, 49.12], [3.16, 9.67, 48.85], [4.65, 0.54, 47.76], [1.01, 9.95, 47.43], [3.33, 9.92, 46.82], [0.15, 0.8, 46.88], [2.49, 0.73, 46.27], [5.21, 9.77, 45.97], [0.32, 0.69, 44.82], [3.03, 9.86, 44.51], [5.38, 9.86, 43.91], [2.2, 0.69, 43.95], [4.53, 0.68, 43.36], [0.9, 9.87, 43.05], [2.38, 0.69, 41.89], [5.09, 9.86, 41.59], [1.08, 9.86, 40.99], [4.26, 0.69, 41.03], [0.23, 0.68, 40.44], [2.95, 9.87, 40.12], [4.43, 0.69, 38.97], [0.79, 9.86, 38.66], [3.13, 9.86, 38.06], [6.31, 0.69, 38.1], [2.29, 0.68, 37.51], [5.01, 9.87, 37.2], [0.09, 0.72, 36.04], [2.85, 9.84, 35.74], [5.17, 9.81, 35.12], [1.99, 0.66, 35.22], [4.3, 0.63, 34.55], [0.68, 9.91, 34.28], [2.12, 0.79, 33.21], [4.82, 9.8, 32.84], [0.89, 9.9, 32.22], [3.98, 0.6, 32.31], [6.3, 0.7, 31.68], [2.67, 10.24, 31.33], [2.6, 4.07, 50.67], [5.39, 2.55, 50.36], [1.31, 2.72, 49.67], [4.42, 4.36, 49.8], [0.51, 4.46, 49.12], [3.16, 2.34, 48.85], [4.65, 4.21, 47.76], [1.01, 2.62, 47.43], [3.33, 2.58, 46.82], [0.15, 4.47, 46.88], [2.49, 4.39, 46.27], [5.21, 2.43, 45.97], [0.32, 4.36, 44.82], [3.03, 2.52, 44.51], [5.38, 2.52, 43.91], [2.2, 4.36, 43.95], [4.53, 4.35, 43.36], [0.9, 2.53, 43.05], [2.38, 4.36, 41.89], [5.09, 2.52, 41.59], [1.08, 2.52, 40.99], [4.26, 4.36, 41.03], [0.23, 4.35, 40.44], [2.95, 2.53, 40.12], [4.43, 4.36, 38.97], [0.79, 2.52, 38.66], [3.13, 2.52, 38.06], [6.31, 4.36, 38.1], [2.29, 4.35, 37.51], [5.01, 2.53, 37.2], [0.12, 4.44, 36.04], [2.85, 2.5, 35.76], [5.18, 2.44, 35.13], [2.01, 4.33, 35.21], [4.31, 4.29, 34.59], [0.71, 2.61, 34.32], [2.17, 4.42, 33.16], [4.89, 2.47, 32.91], [0.93, 2.51, 32.26], [4.06, 4.23, 32.38], [6.34, 4.35, 31.69], [2.8, 2.6, 31.45], [2.6, 7.74, 50.67], [5.39, 6.22, 50.36], [1.31, 6.39, 49.67], [4.42, 8.03, 49.8], [0.51, 8.13, 49.12], [3.16, 6.0, 48.85], [4.65, 7.88, 47.76], [1.01, 6.29, 47.43], [3.33, 6.25, 46.82], [0.15, 8.14, 46.88], [2.49, 8.06, 46.27], [5.21, 6.1, 45.97], [0.32, 8.02, 44.82], [3.03, 6.19, 44.51], [5.38, 6.19, 43.91], [2.2, 8.03, 43.95], [4.53, 8.02, 43.36], [0.9, 6.2, 43.05], [2.38, 8.02, 41.89], [5.09, 6.19, 41.59], [1.08, 6.19, 40.99], [4.26, 8.03, 41.03], [0.23, 8.02, 40.44], [2.95, 6.2, 40.12], [4.43, 8.02, 38.97], [0.79, 6.19, 38.66], [3.13, 6.19, 38.06], [6.31, 8.03, 38.1], [2.29, 8.02, 37.51], [5.01, 6.2, 37.2], [0.11, 8.05, 36.03], [2.87, 6.18, 35.74], [5.22, 6.12, 35.15], [1.99, 8.0, 35.17], [4.34, 7.97, 34.55], [0.76, 6.27, 34.28], [2.2, 8.19, 33.12], [4.92, 6.09, 32.96], [0.96, 6.18, 32.23], [4.11, 7.84, 32.38], [6.31, 7.97, 31.7], [2.86, 6.32, 31.46]], "largest_force_eV_per_A": 0.073}, "run_times": ["structure search with the learned potential PET-MAD and D3 (222 atoms): 342 s on 16 vCPUs (Intel Xeon).", "r²SCAN+rVV10 potentials and edges of a bulk crystal in our DFT code, 2 runs (3 to 6 atoms): 4 to 9 s each on 16 vCPUs (AMD EPYC).", "HSE06 band edges of a bulk crystal in our DFT code, 2 runs (3 to 6 atoms): 6 to 17 s each on 16 vCPUs (AMD EPYC).", "r²SCAN+rVV10 relaxation of a slab in our DFT code, 3 runs (96 to 222 atoms): 44 to 1,711 s each on 16 vCPUs (AMD EPYC, Intel Xeon).", "r²SCAN+rVV10 single point of a slab in our DFT code, 3 runs (96 to 222 atoms): 70 to 351 s each on 16 vCPUs (AMD EPYC, Intel Xeon)."]}